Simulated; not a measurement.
{"formula": "Ba5Rh3N3", "space_group": "P-62m", "property": "orbital make-up of the electronic states", "method": {"name": "r²SCAN, with Löwdin's projections of the states", "program": "our DFT code", "known_error": "In our tests on 61 crystals, our DFT code and VASP agreed within 0.05 eV on a centre and 1 point on a share nine times in ten, but another choice of orbitals often changes a share by 10 to 60% of itself, and typically moves a centre by 0.1 eV, or by 0.3 for an early metal's d and 0.7 for a metal's p."}, "notes": ["Our DFT code projects the states on free atoms' orbitals, made orthogonal by Löwdin's method, and our own script averages over energy, so counts and shares are approximate.", "A shell's centre is the mean energy of the middle 80% of its filled states, over all its element's atoms, and its marks are the means around their 10% and 90% points. Its count includes its share of the bonds, so a formally empty shell has one too.", "What a shell has below the lowest energy that is counted, as in the 2s bands of N, O and F, is left out, so its count can be short.", "Energies are from the Fermi level, and states are counted down to −12 eV, or −17 for Ba 5p. A shell may have gaps between its marks, so its centre is a mean and needn't be a level. Weight in a distant band can pull a mark far out, and the centre too.", "Densities of states are of both spins, and are converged to about 5%, except beside narrow peaks and in dips. Those at the Fermi level are averaged over about 0.1 eV, so beside a steep edge they take in its tail.", "The rest of the states lies in shells that aren't named, such as most elements' outer s, or in no orbital, as between the atoms. Most metals' empty p shells aren't projected on, so their neighbours' counts and shares take in part of that weight.", "The empty d shell of Ba is projected on for the shares, and not for the counts.", "The d shell of Ba is wide enough to take in part of the neighbours' states, so its weight at the Fermi level can be too high.", "These states are calculated without spin–orbit coupling, which would split Ba 5p."], "values": {"filled_shells": {"Ba 5p": {"electrons_per_atom": 6.0, "centre_eV": -14.16, "lower_mark_eV": -15.1, "upper_mark_eV": -13.3}, "Rh 4d": {"electrons_per_atom": 8.1, "centre_eV": -2.71, "lower_mark_eV": -5.4, "upper_mark_eV": -1.5}, "N 2p": {"electrons_per_atom": 4.3, "centre_eV": -4.27, "lower_mark_eV": -6.4, "upper_mark_eV": -1.5}}, "states_at_the_fermi_level_per_eV_per_atom": 0.47, "mean_states_per_eV_per_atom_in_ranges_from_the_fermi_level": {"−1.5 to 0 eV": 0.37, "−0.3 to 0 eV": 0.5, "0 to 0.3 eV": 0.54, "0 to 1.5 eV": 0.66}, "shares_at_the_fermi_level_percent": {"Ba 5d": 50, "Rh 4d": 22, "N 2p": 10, "the rest": 18}, "states_at_the_fermi_level_per_eV_per_atom_of_its_element": {"Ba 5d": 0.53, "Rh 4d": 0.38, "N 2p": 0.18}}, "structure": {"cell": {"a": 8.988, "c": 3.79}, "sites": [["Ba", "2c", "1/3", "2/3", 0], ["Ba", "3f", 0.2525, 0, 0], ["Rh", "3g", 0.6296, 0, 0.5], ["N", "3f", 0.6296, 0, 0]], "relaxed_in": "r²SCAN", "starting_structure": "a guess, made by putting other elements into another crystal's structure, and relaxing or resizing it with learned potentials"}, "ground_state": {"method": "r²SCAN", "program": "our DFT code", "energy_above_hull_meV_per_atom": 5, "magnetic_order": "none"}, "notes_on_the_results": {"notes": ["Within 1.5 eV of the Fermi level the density of states, per eV and atom and averaged over about 0.1 eV, is highest (1.33) at +1.20 eV. Within 1.5 eV of the Fermi level it is lowest (0.26) at −1.15 eV."]}, "run_times": {"this_property": ["Our DFT code, r²SCAN single point with density of states, 2 runs (11 atoms, 225 k-points, 1,377-point k-mesh for the density of states): 41 to 42 s each on 16 vCPUs.", "Of these, the runs added for the analysis of the shells (methods run: r²SCAN) used 11 vCPU-minutes.", "Of these, the runs added for the analysis of the Fermi level (methods run: r²SCAN) used 11 vCPU-minutes.", "A calculation may also rest on runs that weren't added for it."]}}